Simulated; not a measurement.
{"title": "Diffusion of P through Mo₂C, as an interstitial", "series": ["Light impurities in Mo₂C, between the sites", "P in conducting carbides, between the sites"], "method": "Plane-wave PAW DFT in VASP 6.6.1, in a neutral periodic cell of the ideal crystal, of fixed size, with no spin–orbit coupling. The supercells have no spin, though PBEsol tested the guest's main structures for a moment. The learned potentials PET-OMat-S 1.0 and PET-MAD-S 1.6 proposed structures and shaped the optimiser's steps, and give none of the values. r²SCAN relaxed them with quicker settings: a coarse 2×2×2 k-mesh, a smearing of 0.2 eV, a cutoff of 400 eV, and softer PAW datasets, some with fewer semicore shells. Those also gave the guest's force constants, by central differences with the host held still. Its final energies are single points at 500 eV, with the recommended or harder datasets, on a 5×5×4 mesh in the coarse mesh's density (Harris's energy), extrapolated from a smearing of 0.1 eV to none. For those each structure was given any symmetry that it had within 0.1 Å, and stretched to those datasets' lattice, which was relaxed at 800 eV. r²SCAN+rVV10, PBEsol and RPBE gave single points at those structures on the coarse mesh, stretched to each one's own lattice (for r²SCAN+rVV10 only to first order, by the pressure), and take r²SCAN's correction for the mesh and its force constants. Each relaxed its own gases and elements.", "search": "Between them the potentials found 35 forms and tried 210 paths. r²SCAN's runs on those that could matter numbered 74 for single points, 5 for relaxations and 11 for searches for saddles. Each new saddle that converged was followed down to its ends. Twenty random cases were searched again, harder and from another seed but with the same potentials. They gave no path that was over 0.02 eV (1%) lower. The guest may push out a host atom that stays near, but the crystal has no other defect. In a real film, grain boundaries are often much faster than the lattice.", "definitions": "A migration barrier is the highest saddle of the lowest path found on which the guest can travel without end in those directions, over its lowest form. Directions are on the conventional cell's three axes. The diffusivity is a lone interstitial's, from harmonic transition-state theory for each hop found, summed over the crystal's network of them. It counts only the guest's own vibrations, and leaves out the host's, tunnelling, recrossing, expansion, melting and changes of phase. The theory fails where a barrier is under a few kT, and an error of 0.1 eV is 0.75 decades at 400 °C. The activation energy and D₀ are those of the tangent to ln D against 1/kT. The permeability is the interstitials' steady flux times a film's thickness, with 1 bar of each named gas on one side and no guest on the other. It assumes a dilute solution, surfaces in equilibrium with the gases, and that no compound of the guest forms, so under a reactive gas it's only a coefficient, to be scaled down to the guest's real activity. A relaxation volume is the defect's swelling of the crystal at a fixed shape: the rise in the cell's pressure times its volume, over the bulk modulus for an even scaling of the perfect crystal. A free crystal's can differ much where the crystal is anisotropic or its atoms shift under pressure, and a small one even in sign. The strain energy is roughly what the even swelling would release, and hasn't been taken off.", "known_errors": "We found no sound measurement for this sort of guest and host, so these values are unchecked. In tests, a still finer mesh moved barriers by up to 0.04 eV (3%) in eight cases, harder datasets at 600 eV by up to 0.01 eV (1%) in six, and a self-consistent density by as much in five. The fine mesh's own correction can be 0.2 eV (about 10%), so the path that the coarse one chose may not be quite the lowest. The cell's size wasn't tested. Relaxation volumes come from the coarse mesh, and were up to 12% off for five interstitials, and probably about 20% for copper's vacancy, though one doubtful test gave 50%. A hop that seemed to lie well under the highest had only one single point, which can miss its top.", "doubts": ["Some of these results are doubtful; see the notes after them."], "host": {"name": "Mo₂C", "structure": "anti-α-PbO₂ type", "space_group": "Pbcn (60)", "r²SCAN lattice constants, Å": [4.728, 6.056, 5.215], "r²SCAN bulk modulus, under a uniform stretch with no relaxation, GPa": 315, "supercell": "144 sites, about 12 Å or more from their images", "formation energy, eV per atom": {"r²SCAN": -0.17, "r²SCAN+rVV10": -0.17, "PBEsol": -0.2, "RPBE": -0.18}, "r²SCAN mean Bader charges, e": {"Mo": 0.77, "C": -1.54}}, "traps": "In r²SCAN, the C vacancy binds this guest by 2.00 eV. In r²SCAN, the Mo vacancy binds this guest by 2.58 eV. That vacancy isn't a plain one: with the guest a host atom leaves its site. With vacancies in equilibrium, r²SCAN has at most about 10^-7 of the guests as interstitials at 400 °C. So a measured diffusivity would be that much lower, unless the guest moves faster with vacancies, which wasn't calculated. Such traps lower the effective diffusivity, but not the steady permeation by interstitials.", "values": {"migration barrier along [0 0 1], eV": {"static": {"r²SCAN": 1.6, "r²SCAN+rVV10": 1.57, "PBEsol": 1.51, "RPBE": 1.52}, "with zero-point energies": {"r²SCAN": 1.57, "r²SCAN+rVV10": 1.54, "PBEsol": 1.49, "RPBE": 1.49}}, "migration barrier within the (0 1 0) plane, eV": {"static": {"r²SCAN": 2.2, "r²SCAN+rVV10": 2.24, "PBEsol": 2.35, "RPBE": 2.14}, "with zero-point energies": {"r²SCAN": 2.19, "r²SCAN+rVV10": 2.22, "PBEsol": 2.33, "RPBE": 2.13}}, "migration barrier in all three dimensions, eV": {"static": {"r²SCAN": 2.67, "r²SCAN+rVV10": 2.69, "PBEsol": 2.75, "RPBE": 2.58}, "with zero-point energies": {"r²SCAN": 2.66, "r²SCAN+rVV10": 2.67, "PBEsol": 2.74, "RPBE": 2.56}}, "agreement": "r²SCAN, r²SCAN+rVV10, PBEsol and RPBE put the lowest static barrier from 1.51 to 1.60 eV, a spread of 6% of r²SCAN's value.", "diffusivity in the fastest direction": {"direction, in r²SCAN at 400 °C": "along [0 0 1]", "log₁₀ D, with D in m²/s": {"100 °C": {"r²SCAN": -27.2, "r²SCAN+rVV10": -26.9, "PBEsol": -26.2, "RPBE": -26.3}, "400 °C": {"r²SCAN": -17.8, "r²SCAN+rVV10": -17.6, "PBEsol": -17.3, "RPBE": -17.3}, "800 °C": {"r²SCAN": -13.5, "r²SCAN+rVV10": -13.4, "PBEsol": -13.2, "RPBE": -13.2}}, "activation energy at 400 °C, eV": {"r²SCAN": 1.56, "r²SCAN+rVV10": 1.53, "PBEsol": 1.48, "RPBE": 1.49}, "log₁₀ D₀ at 400 °C, with D₀ in m²/s": {"r²SCAN": -6.1, "r²SCAN+rVV10": -6.1, "PBEsol": -6.2, "RPBE": -6.2}}, "diffusivity in the slowest direction": {"direction, in r²SCAN at 400 °C": "along [0 1 0]", "log₁₀ D, with D in m²/s": {"100 °C": {"r²SCAN": -42.2, "r²SCAN+rVV10": -42.4, "PBEsol": -43.3, "RPBE": -41.0}, "400 °C": {"r²SCAN": -26.3, "r²SCAN+rVV10": -26.3, "PBEsol": -26.9, "RPBE": -25.6}, "800 °C": {"r²SCAN": -18.9, "r²SCAN+rVV10": -19.0, "PBEsol": -19.3, "RPBE": -18.5}}, "activation energy at 400 °C, eV": {"r²SCAN": 2.64, "r²SCAN+rVV10": 2.65, "PBEsol": 2.72, "RPBE": 2.54}, "log₁₀ D₀ at 400 °C, with D₀ in m²/s": {"r²SCAN": -6.5, "r²SCAN+rVV10": -6.5, "PBEsol": -6.6, "RPBE": -6.6}}, "log₁₀ of the permeability in the fastest direction, in atoms m⁻¹ s⁻¹": {"under P₂": {"100 °C": {"r²SCAN": -27.4, "r²SCAN+rVV10": -25.3, "PBEsol": -23.8, "RPBE": -30.6}, "400 °C": {"r²SCAN": -7.3, "r²SCAN+rVV10": -6.1, "PBEsol": -5.3, "RPBE": -9.1}, "800 °C": {"r²SCAN": 2.1, "r²SCAN+rVV10": 2.8, "PBEsol": 3.3, "RPBE": 1.0}}, "under PH₃ and H₂": {"100 °C": {"r²SCAN": -33.7, "r²SCAN+rVV10": -31.7, "PBEsol": -31.5, "RPBE": -34.7}, "400 °C": {"r²SCAN": -8.4, "r²SCAN+rVV10": -7.2, "PBEsol": -7.1, "RPBE": -9.0}, "800 °C": {"r²SCAN": 3.5, "r²SCAN+rVV10": 4.2, "PBEsol": 4.3, "RPBE": 3.1}}}}, "the lowest form, in r²SCAN": {"form": "The guest is on a site of C, 0.01 Å from its centre. An atom of C (3.1 Å from the guest) lies off the sites, or shares one.", "guest's nearest atoms' distances, Å": {"Mo": [2.27, 2.27, 2.28, 2.28, 2.3, 2.3]}, "guest's Bader charge, e": -1.04, "guest's Bader volume, Å³": 13.9, "quanta of the guest's vibrations, meV": [53, 58, 59], "relaxation volume, Å³": 15.6, "strain energy of the fixed cell, eV": 0.13, "atoms around the guest (x y z from it, Å)": "Mo 1.30 1.55 1.02; Mo -1.30 1.55 -1.02; Mo 1.30 0.09 -1.87; Mo -1.30 0.09 1.87; Mo 1.24 -1.69 0.94; Mo -1.24 -1.69 -0.94; C 0.00 1.53 -2.65; C 0.00 1.53 2.65; C 0.00 -3.11 0.00"}, "the highest saddle for travel along [0 0 1], in r²SCAN": {"on a hop in which": "the guest moves 3.01 Å", "form": "The guest lies 1.32 Å from the nearest site, which is one of Mo. Site with no atom of its own within 0.7 Å: Mo (1.3 Å from the guest). An atom of Mo (2.2 Å from the guest) lies off the sites, or shares one.", "guest's nearest atoms' distances, Å": {"Mo": [2.16, 2.16, 2.39, 2.4, 2.75, 2.79], "C": [2.61, 2.64, 2.65]}, "guest's Bader charge, e": -0.52, "guest's Bader volume, Å³": 13.2, "quanta of the guest's vibrations across the path, meV": [32, 78], "relaxation volume, Å³": 15.0, "strain energy of the fixed cell, eV": 0.12, "atoms around the guest (x y z from it, Å)": "Mo 1.37 1.46 -0.81; Mo -1.84 -0.98 0.57; Mo 0.91 -2.15 -0.48; Mo 0.86 -0.66 2.14; C 2.13 0.89 1.23; C 2.15 -0.57 -1.41; C -0.28 -2.28 1.31; Mo -1.44 2.32 0.33; Mo -1.43 0.84 -2.25; C -0.33 2.50 -1.47; C -2.68 -0.64 -1.37; C -2.70 0.85 1.27; Mo 0.94 -0.61 -3.09; Mo 0.95 2.41 2.10; Mo 3.27 -0.61 0.33; Mo -1.49 0.87 2.96; Mo -1.51 -2.17 -2.27"}, "the highest saddle for travel within the (0 1 0) plane, in r²SCAN": {"on a hop in which": "an atom of C moves 3.03 Å", "form": "The guest is on a site of C, 0.24 Å from its centre. An atom of C (3.0 Å from the guest) lies off the sites, or shares one.", "guest's nearest atoms' distances, Å": {"Mo": [2.23, 2.26, 2.28, 2.3, 2.34, 2.36]}, "guest's Bader charge, e": -0.99, "guest's Bader volume, Å³": 13.9, "quanta of the guest's vibrations, meV": [47, 55, 61], "relaxation volume, Å³": 18.3, "strain energy of the fixed cell, eV": 0.18, "atoms around the guest (x y z from it, Å)": "Mo 0.88 1.72 -1.11; Mo 1.13 -0.24 1.94; Mo 1.10 -1.68 -1.08; Mo -1.57 1.42 0.89; Mo -1.44 -0.09 -1.84; Mo -1.15 -1.92 0.74; C -2.62 -0.84 1.19; C -0.22 -1.66 2.64; C -0.22 -1.59 -2.69; Mo 0.93 2.92 1.69"}, "the highest saddle for travel in all three dimensions, in r²SCAN": {"on a hop in which": "an atom of C moves 2.24 Å", "form": "The guest lies 1.99 Å from the nearest site, which is one of Mo. Site with no atom of its own within 0.7 Å: C (3.0 Å from the guest). An atom of C (3.3 Å from the guest) lies off the sites, or shares one.", "guest's nearest atoms' distances, Å": {"Mo": [2.25, 2.28, 2.28, 2.29, 2.3, 2.31], "C": [2.36, 2.62]}, "guest's Bader charge, e": -0.72, "guest's Bader volume, Å³": 12.5, "quanta of the guest's vibrations, meV": [52, 55, 57], "relaxation volume, Å³": 16.7, "strain energy of the fixed cell, eV": 0.15, "atoms around the guest (x y z from it, Å)": "Mo 1.22 -1.70 0.84; Mo 1.21 0.14 -1.92; Mo -1.38 0.11 1.81; Mo 1.16 1.79 0.85; Mo -1.39 -1.58 -0.91; Mo -1.42 1.44 -1.12; C 2.35 0.03 -0.04; C -2.62 -0.01 -0.03; C -0.04 1.57 2.61; C -0.11 -3.08 -0.05; C -0.10 1.59 -2.72; C -1.34 3.05 -0.04"}, "path": {"about": "These hops can be repeated without end, with any steps between forms that differ by under 0.35 Å, which are taken to have no barrier and aren't listed. Energies here are r²SCAN's with the quicker settings, which can be 0.1 eV or more off, over form A, which is the lowest. A form with no energy wasn't fully relaxed in DFT, and its shape may be a learned potential's. A is in none of these hops, so the barrier includes their forms' height over it, and reaching them from A may cost more.", "forms": {"A": {"energy, eV": 0.0, "form": "The guest is on a site of C, 0.01 Å from its centre. An atom of C (3.1 Å from the guest) lies off the sites, or shares one.", "guest's nearest atoms' distances, Å": {"Mo": [2.27, 2.27, 2.28, 2.28, 2.3, 2.3]}}, "B": {"energy, eV": null, "form": "The guest lies 2.06 Å from the nearest site, which is one of Mo.", "guest's nearest atoms' distances, Å": {"Mo": [2.29, 2.3, 2.3, 2.3, 2.35, 2.35], "C": [2.4, 2.43]}}}, "hops": [{"from": "B", "to": "B", "in which": "the guest moves 3.01 Å", "top, eV": 1.67}]}, "notes_on_the_results": {"doubts": ["This crystal has empty places, and in the lowest interstitial at least one of its atoms has left its own site, which may take a high barrier. By the quicker settings, the guest in the undisturbed crystal lies about 0.3 eV higher, and would have a higher solution energy, a stronger binding to vacancies and perhaps a lower barrier, by up to that much.", "At a limiting saddle it's mostly the host's atoms that move, so its prefactor assumes a quantum of 20 meV for them.", "A hop for a further direction lies only a little under the highest by a single point, and its saddle wasn't converged, so that barrier might be higher."]}, "run_times": ["a perfect crystal, relaxed in r²SCAN in VASP, 4 runs (1 to 12 atoms): 68 to 1,461 s each on 32 vCPUs (AMD EPYC, Intel Xeon).", "a perfect crystal, relaxed in PBEsol in VASP, 3 runs (1 to 12 atoms): 40 to 819 s each on 32 vCPUs (AMD EPYC).", "a perfect crystal, relaxed in RPBE in VASP, 3 runs (1 to 12 atoms): 35 to 902 s each on 32 vCPUs (AMD EPYC, Intel Xeon).", "a perfect crystal, relaxed in r²SCAN+rVV10 in VASP, 3 runs (1 to 12 atoms): 50 to 835 s each on 32 vCPUs (AMD EPYC, Intel Xeon).", "a reference gas, relaxed in r²SCAN in VASP, with its vibrations, 3 runs (2 to 4 atoms): 186 to 377 s each on 16 vCPUs (AMD EPYC).", "a reference gas, relaxed in PBEsol in VASP, with its vibrations, 3 runs (2 to 4 atoms): 65 to 195 s each on 16 vCPUs (AMD EPYC, Intel Xeon).", "a reference gas, relaxed in RPBE in VASP, with its vibrations, 3 runs (2 to 4 atoms): 90 to 153 s each on 16 vCPUs (AMD EPYC).", "a reference gas, relaxed in r²SCAN+rVV10 in VASP, with its vibrations, 3 runs (2 to 4 atoms): 446 to 859 s each on 16 vCPUs (AMD EPYC).", "single points in r²SCAN and r²SCAN+rVV10 in VASP, with Bader charges by critic2, and r²SCAN's levels on the fine mesh, 10 runs (144 to 145 atoms): 6,615 to 26,543 s each on 32 vCPUs (AMD EPYC, Intel Xeon).", "a PBEsol single point in VASP, on the coarse mesh, 10 runs (144 to 145 atoms): 1,080 to 2,718 s each on 16 vCPUs (AMD EPYC, Intel Xeon).", "a RPBE single point in VASP, on the coarse mesh, 10 runs (144 to 145 atoms): 922 to 3,103 s each on 16 vCPUs (AMD EPYC, Intel Xeon).", "a search for forms and paths with the learned potential PET-OMat-S 1.0, which only proposes structures (145 atoms): 3,483 s on 8 vCPUs (AMD EPYC).", "a search for forms and paths with the learned potential PET-MAD-S 1.6, which only proposes structures (145 atoms): 2,101 s on 8 vCPUs (Intel Xeon).", "the choice of the next runs, with any further paths from the learned potential PET-OMat-S 1.0, 10 runs: 3 to 480 s each on 4 vCPUs (AMD EPYC, Intel Xeon).", "a r²SCAN single point in VASP, to screen a proposed structure, 74 runs (145 atoms): 1,096 to 2,825 s each on 16 vCPUs (AMD EPYC, Intel Xeon).", "a r²SCAN relaxation in VASP, with the guest's force constants, 5 runs (145 atoms): 6,168 to 8,563 s each on 32 vCPUs (AMD EPYC, Intel Xeon).", "a r²SCAN search for a saddle in VASP, with the guest's force constants and a descent to its ends, 11 runs (145 atoms): 3,412 to 33,754 s each on 32 vCPUs (AMD EPYC, Intel Xeon).", "PBEsol single points in VASP, with and without spin, 2 runs (145 atoms): 3,192 to 3,947 s each on 16 vCPUs (AMD EPYC, Intel Xeon)."]}